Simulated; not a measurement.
{"formula": "Zr10CoSb5", "space_group": "I422", "property": "Bader charges", "method": {"name": "r²SCAN, with Bader's analysis of the density", "program": "our DFT code", "known_error": "In our tests on over 100 crystals, our DFT code's and VASP's mean charges of an element differed by 0.01 e in the median, and by about 0.3 e at most, in perchlorates, where our DFT code's match a calculation with all the electrons."}, "notes": ["Sites are numbered by element in the order of the structure's list, and are given only where an element's atoms differ by 0.05 e or more.", "A Bader charge is not an oxidation state: in a salt it's usually smaller, and in an alloy it also counts how the atoms share the space.", "Our own script averages the atoms' charges, and gives any maximum of the density on a bond between two like atoms of a non-metal or metalloid to those atoms.", "Electrons between the atoms, as in an electride, count as an atom's unless the density has a maximum there.", "The values leave out spin–orbit coupling.", "The remaining notes are on the crystal's structure and ground state.", "r²SCAN can give a metal moments that are too large, or that the real one lacks, and can choose the wrong order."], "structure": {"cell": {"a": 11.146, "c": 5.564}, "sites": [["Zr", "4c", 0, 0.5, 0], ["Zr", "16k", 0.0762, 0.2146, 0.7578], ["Co", "2a", 0, 0, 0], ["Sb", "2b", 0, 0, 0.5], ["Sb", "8j", 0.3368, 0.8368, 0.25]], "relaxed_in": "r²SCAN", "starting_structure": "a guess, made by putting other elements into a structure that a learned potential had relaxed, and scaling its cell"}, "values": {"mean_charges_e": {"Zr": 1.0, "Co": -1.43, "Sb": -1.71}, "charges_of_unlike_sites_e": {"Zr1": 0.8, "Zr2": 1.05, "Sb1": -1.66, "Sb2": -1.72}, "mean_basin_volumes_Å3": {"Zr": 17.7, "Co": 20.1, "Sb": 29.8}}, "ground_state": {"method": "r²SCAN", "program": "our DFT code", "energy_above_hull_meV_per_atom": 0, "magnetic_order": "ferromagnetic"}, "run_times": {"this_property": ["Our DFT code, r²SCAN single point with Bader charges (16 atoms, 768 k-points, spin-polarised): 5.3 min on 16 vCPUs (Intel Xeon)."]}}